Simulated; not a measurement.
{"reaction": "H2O + SiH(OSiH3)3 → H2 + Si(OH)(OSiH3)3", "site": "SiH(OSiH3)3 stands for a hydride. The surface is silica.", "what": "Exchange. It breaks H–O and Si–H, and makes H–H and Si–O.", "about": "In area-selective deposition, unwanted growth often starts at a few sites or flaws of the surface that should stay bare. This is one first reaction at such a site, of a precursor, a fragment of one, an inhibitor, a co-reactant or a by-product. The second reactant is a small molecule that stands for one site of a surface, and its other groups only cap the bonds that would go on into the solid. It's free in the gas, so it lacks the solid's stiffness, crowding and neighbouring sites, and a cap that bends round and binds can set a value or a trend. Each molecule is taken as a monomer, though some dimerise, as many of Al's do. The entropies and rates are those of two free molecules, so they don't give a chance of sticking to a surface. The reaction was listed by rule, so the same pair may react faster in another way, and its molecules may never have been made. A complex may be held by a cap, and needn't be the lowest. Formulas show which atoms were joined at the start, and no multiple bonds.", "method": {"program": "PySCF 2.15.1, in Gaussian basis sets with density fitting. Elements beyond Kr have scalar-relativistic core potentials, and lighter ones no relativity.", "search": "The learned potential OrbMol-v2 searched each molecule's shapes, conformers and spins. It sought the path from random guesses with the bonds half made, and by drawing the free molecules together, and followed each saddle down on both sides. Isomers of one complex are taken to interconvert freely.", "structures": "The lowest few forms of each molecule and the lowest path's saddles were relaxed in ωB97X-D3(BJ), in def2-TZVP with def2-SVP on C and H. So were that path's intermediates, and the reactants' complex and the deepest one where the potential binds them by over 34 kJ/mol, in one whole spin. That functional also gave the harmonic vibrations (by finite differences), the dipoles, the Mayer bond orders and the Hirshfeld charges, whose free atoms are spherical, spin-restricted Hartree–Fock ones.", "energies": "Single points on those structures in def2-TZVPD, with no counterpoise correction. ωB97M-V is the main method, and each molecule has the spin that is lowest in it. Open shells are unrestricted, and so is a singlet saddle, pair's complex or molecule with a partly filled d shell, where ωB97X-D3(BJ) finds that lower. Those states were tested for stability only in that functional, from which the others start. The d⁰ molecules of Cr, Ru and Os were tested too, unless a doubt says otherwise, but are taken as open shells only where all four functionals prefer that by 8 kJ/mol or more, since exact exchange favours it. Other singlet molecules are restricted and untested. r²SCAN has no exact exchange, and usually puts barriers too low. Spin–orbit coupling is left out, but for the levels of free O, OH and halogen atoms, which are from separate first-order PBE0 runs in our DFT code.", "CCSD(T)": "On restricted Hartree–Fock orbitals with a frozen core, in def2-TZVPP, plus MP2's change on going to def2-QZVPP. It isn't extrapolated to a complete basis. Transition metals' outer s and p shells, and the d shells of Ga to Br and In to I, are correlated in these valence bases with no counterpoise correction, which overbinds their saddles and complexes (by up to 26 kJ/mol, or 39%, in a few tests in MP2).", "thermal_terms": "Ideal gases at 1 bar, of rigid rotors with unscaled harmonic vibrations, each in one conformer. The entropy of modes under about 100 cm⁻¹ is damped by Grimme's formula. All the methods share these terms.", "rates": "Transition-state theory from the free reactants over each saddle, with Eckart's tunnelling. That is in series with their meeting, as hard spheres 5 Å across, and with the products' parting, by detailed balance with such a meeting (or for a single product, with its falling apart at kT/h). They're forward rates, in the limit of high pressure, with any complex in a steady state. An error of 10 kJ/mol changes one eightfold at 300 °C. The shared entropies' error can be tenfold too, and isn't in the spread."}, "known_errors": ["Against measurements on small molecules, ωB97M-V missed three of our five marks. Its reaction enthalpies are off by 7 kJ/mol on average (8%) in 27 cases with no transition metal, which passed, and by 20 (24%) in 14 with one, which missed. Its 16 rates of abstraction are off threefold on average, which passed. Its 12 other rates are off twentyfold, and their changes between like cases by 106%, which missed. The worst are its only two of transition metals: Ti(NMe2)4 with NH3 is ten million times too slow, for no known reason, and Fe(CO)4 with H2, which changes spin, 20,000 times too fast. Its 20 activation energies are off by 7 kJ/mol (42%), which missed. In that order CCSD(T), which lacks that Ti case, is off by 6%, 16%, elevenfold, eightfold and 21%. Four more cases have no calculated rate. Nearly all the rates are of silanes and germanes, and none is of Mo, W, Ru, Rh or Ir, nor of an exchange between centres, a silylation, an addition to an oxo or a transfer of O.", "In 47 random cases with a rate, most of them small, a separate search from other random starts gave one over ten times higher in 1 (2%), by 300,000 times, and over ten times lower in 2.", "DFT refines only the potential's lowest saddle for a stage, unless that fails. ", "No site's model was checked against a measurement on a surface. So a small difference between two sites may be chance."], "molecules": {"H2O": {"spin": "singlet", "reacting_bonds": ["H–O 0.96 Å, order 1.00"], "dipole_D": 2.05, "symmetry_number": 2}, "SiH(OSiH3)3": {"spin": "singlet", "reacting_bonds": ["Si–H 1.47 Å, order 0.97"], "charges_e": ["Si +0.56"], "dipole_D": 0.9, "symmetry_number": 3}, "H2": {"spin": "singlet", "reacting_bonds": ["H–H 0.76 Å, order 1.00"], "dipole_D": 0.0, "symmetry_number": 2}, "Si(OH)(OSiH3)3": {"spin": "singlet", "reacting_bonds": ["Si–O 1.63 Å, order 1.34"], "charges_e": ["Si +0.61"], "dipole_D": 0.85, "symmetry_number": 1}}, "reaction_enthalpy_at_298_K_kJ_mol": {"ωB97M-V": -106.8, "PW6B95-D3(BJ)": -103.7, "PBE0-D3(BJ)": -99.7, "r²SCAN-D4": -114.0, "CCSD(T)": -107.9, "range": "14.3 kJ/mol, 13% of their mean size", "signs": "agree"}, "of_which_zero_point_kJ_mol": -15.6, "reaction_entropy_at_298_K_J_mol_K": -12.5, "ωB97M-V_reaction_free_energy_at_1_bar_kJ_mol": {"100 °C": -101.9, "200 °C": -100.6, "300 °C": -99.5, "400 °C": -98.7}, "paths": [{"whole_spin": "singlet", "tries": 224, "path": "The lowest found. A lower one may exist.", "stages": [{"saddle_between": "the reactants' complex and the products' complex, by descents on the potential, whose saddle is like this one", "imaginary_mode_cm-1": "1218i", "enthalpy_over_the_free_reactants_at_298_K_kJ_mol": {"ωB97M-V": 131.6, "PW6B95-D3(BJ)": 134.4, "PBE0-D3(BJ)": 125.8, "r²SCAN-D4": 117.5, "CCSD(T)": 143.5, "range": "26.0 kJ/mol, 20% of their mean size", "signs": "agree"}, "of_which_zero_point_kJ_mol": -1.4, "entropy_at_298_K_J_mol_K": -158.2, "parting": ["H–O 1.12 Å, order 0.54", "Si–H 1.73 Å, order 0.52"], "forming": ["H–H 1.16 Å, order 0.36", "Si–O 1.83 Å, order 0.76"], "other_bonds_between_the_two": ["H–Si 1.90 Å, order 0.16"], "charge_on_the_first_reactants_atoms_e": 0.17, "structure_Å": "O 0.00 0.00 0.00; H -0.62 0.54 -0.51; H 0.99 0.37 0.37; Si -0.40 -3.26 -2.11; H -0.95 -3.88 -0.87; H 0.75 -4.06 -2.59; H -1.46 -3.26 -3.15; O 0.02 -1.70 -1.85; Si 1.22 -1.03 -0.90; H 2.06 -0.08 0.28; O 1.79 -2.40 -0.21; Si 2.92 -2.63 0.98; H 4.20 -1.97 0.63; H 2.42 -2.11 2.27; H 3.13 -4.10 1.08; O 2.07 -0.25 -2.05; Si 1.87 -0.30 -3.69; H 3.00 0.45 -4.29; H 0.59 0.36 -4.08; H 1.88 -1.69 -4.20"}]}], "rates": {"°C": [100, 200, 300, 400], "log10_rate_constant_cm3_per_molecule_and_s": {"ωB97M-V": [-32.5, -28.6, -26.0, -24.1], "PW6B95-D3(BJ)": [-32.9, -28.9, -26.2, -24.3], "PBE0-D3(BJ)": [-31.7, -28.0, -25.4, -23.6], "r²SCAN-D4": [-30.6, -27.1, -24.7, -23.0], "CCSD(T)": [-34.2, -29.9, -27.1, -25.0], "range": [3.6, 2.8, 2.4, 2.0]}, "ωB97M-V_log10_chance_per_collision": [-23.3, -19.4, -16.8, -14.9], "ωB97M-V_limited_at_300_°C_by": "a saddle", "ωB97M-V_tunnelling_factor_at_the_highest_saddle": [3.1, 1.9, 1.5, 1.4]}, "run_times": ["search over shapes, conformers and spins, with the learned potential OrbMol-v2, 4 runs (2 to 18 atoms): 12 to 73 s each on 4 vCPUs (AMD EPYC, Intel Xeon).", "ωB97X-D3(BJ) relaxations and vibrations, and single points in four functionals, in PySCF, 2 runs (2 to 3 atoms): 8 to 18 s each on 4 vCPUs (AMD EPYC).", "ωB97X-D3(BJ) relaxations and vibrations, and single points in four functionals, in PySCF (17 atoms): 1,118 s on 8 vCPUs (AMD EPYC).", "ωB97X-D3(BJ) relaxations and vibrations, and single points in four functionals, in PySCF (18 atoms): 841 s on 16 vCPUs (AMD EPYC).", "search for a reaction's path, with the learned potential OrbMol-v2, 2 runs (20 atoms): 519 to 625 s each on 16 vCPUs (AMD EPYC).", "ωB97X-D3(BJ) saddle search and vibrations, and single points in four functionals, in PySCF (20 atoms): 1,061 s on 16 vCPUs (AMD EPYC).", "CCSD(T) in a triple-zeta basis, and MP2 in that and a quadruple-zeta one, in PySCF, 2 runs (18 to 20 atoms): 2,773 to 4,156 s each on 32 vCPUs (AMD EPYC, Intel Xeon).", "CCSD(T) in a triple-zeta basis, and MP2 in that and a quadruple-zeta one, in PySCF, 2 runs (2 to 3 atoms): 4 to 5 s each on 4 vCPUs (AMD EPYC).", "CCSD(T) in a triple-zeta basis, and MP2 in that and a quadruple-zeta one, in PySCF (17 atoms): 1,438 s on 16 vCPUs (AMD EPYC)."]}